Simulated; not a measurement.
{"material": "amorphous Si₉₄Sc₆ oxynitride with 27% N", "family": "silicate, aluminate and oxynitride glasses", "design": {"Al": 0, "Mg": 0, "Sr": 0, "La": 0, "Y": 0, "Sc": 6, "Ta": 0, "Ti": 0, "nitrogen": 27}, "nominal_atomic_percent": {"Si": 34.36, "Sc": 2.19, "O": 46.32, "N": 17.13}, "method": "One small cell of this glass, which a learned potential quenched from the melt. r²SCAN in the DFT code relaxed the atoms without spin, in a cell whose volume the potential had set, and HSE06 was run on the result. A gap lies between a cell's highest filled and lowest empty levels at Γ, so tail and defect states count. The formation energy is from the elements' crystals and O₂ and N₂ molecules, with no correction. The quench is many orders of magnitude faster than any real melt's, and the glass has no hydrogen or pores, so a deposited film may be denser or lighter. This composition may crystallise, unmix or lose nitrogen when it is really melted.", "check_against_measurements": "None of these values has been checked against measurements.", "atoms_in_the_cell": {"N": 14, "O": 38, "Sc": 2, "Si": 28}, "shows_crystalline_order": false, "formation_energy_ev_per_atom": -2.358, "r2scan_gap_ev": 2.831, "hse06_gap_ev": 4.003, "relaxation": {"converged": true, "steps": 5, "energy_change_ev": -0.117, "largest_force_left_ev_per_angstrom": 0.063}, "structure_from_the_learned_potential": {"cubic_cell_side_angstrom": 10.278, "positions_angstrom": {"N": [[7.823, 7.384, 3.727], [4.048, 9.875, 9.834], [8.642, 9.768, 5.232], [0.633, 8.591, 4.301], [6.098, 8.36, 8.755], [1.663, 1.099, 0.584], [9.107, 8.71, 8.816], [2.071, 6.473, 5.424], [6.565, 8.602, 1.254], [5.094, 1.238, 4.051], [0.339, 2.878, 1.675], [7.278, 7.785, 6.648], [0.273, 5.747, 1.291], [5.929, 10.076, 6.327]], "O": [[9.542, 6.973, 5.724], [2.349, 2.692, 6.713], [4.621, 4.241, 1.081], [7.756, 0.304, 0.003], [2.648, 5.41, 10.018], [1.722, 4.602, 3.289], [7.142, 4.195, 0.213], [6.626, 4.501, 5.461], [6.951, 3.72, 7.93], [1.032, 8.28, 7.138], [9.388, 4.612, 3.456], [7.833, 6.161, 8.832], [0.682, 3.814, 9.533], [3.833, 3.307, 8.908], [1.411, 8.9, 9.707], [6.521, 5.82, 2.211], [9.823, 1.429, 9.383], [2.591, 1.718, 3.068], [4.276, 7.597, 0.832], [7.45, 0.701, 2.547], [7.351, 1.989, 5.74], [5.081, 7.76, 3.319], [3.41, 9.593, 2.577], [2.04, 0.662, 8.268], [0.505, 6.491, 8.98], [6.597, 3.294, 2.679], [5.283, 5.428, 9.173], [3.849, 4.932, 6.927], [4.066, 5.557, 4.436], [2.56, 7.066, 2.748], [3.329, 0.445, 5.95], [5.002, 1.391, 1.669], [4.494, 7.526, 6.482], [9.19, 9.058, 1.726], [0.213, 0.744, 3.293], [4.983, 2.52, 6.55], [8.117, 0.653, 7.705], [0.718, 0.716, 5.869]], "Sc": [[10.077, 7.572, 2.548], [7.646, 5.194, 3.965]], "Si": [[8.801, 0.186, 9.068], [7.694, 7.73, 8.353], [6.833, 4.908, 9.049], [6.175, 4.367, 1.495], [7.785, 9.801, 1.421], [3.701, 6.205, 5.933], [0.466, 8.086, 8.67], [5.737, 8.471, 7.034], [6.517, 7.51, 2.592], [0.546, 2.356, 0.013], [2.025, 1.064, 6.727], [0.994, 5.374, 10.064], [6.191, 1.676, 2.783], [0.32, 4.441, 2.394], [4.835, 0.909, 5.682], [2.436, 10.23, 9.726], [4.032, 4.628, 9.879], [1.203, 1.499, 2.235], [6.592, 3.255, 6.429], [8.299, 8.018, 5.286], [3.916, 0.851, 2.795], [0.808, 7.589, 5.666], [3.805, 8.036, 2.327], [3.66, 3.391, 7.303], [0.004, 10.128, 4.648], [7.582, 0.416, 6.218], [5.181, 8.727, 10.213], [2.54, 5.848, 3.862]]}}, "structure_relaxed_by_dft": {"cubic_cell_side_angstrom": 10.278, "positions_angstrom": {"N": [[7.826, 7.386, 3.729], [4.046, 9.878, 9.832], [8.641, 9.766, 5.228], [0.582, 8.56, 4.29], [6.093, 8.33, 8.774], [1.663, 1.105, 0.568], [9.113, 8.702, 8.831], [2.051, 6.478, 5.424], [6.536, 8.624, 1.282], [5.084, 1.219, 4.037], [0.338, 2.886, 1.672], [7.273, 7.828, 6.659], [0.306, 5.752, 1.265], [5.909, 10.07, 6.343]], "O": [[9.507, 6.961, 5.748], [2.36, 2.68, 6.704], [4.627, 4.261, 1.067], [7.755, 0.311, 0.019], [2.669, 5.433, 10.005], [1.721, 4.614, 3.299], [7.162, 4.222, 0.222], [6.675, 4.476, 5.472], [6.958, 3.714, 7.943], [1.01, 8.299, 7.129], [9.418, 4.71, 3.437], [7.845, 6.159, 8.81], [0.732, 3.802, 9.515], [3.834, 3.314, 8.91], [1.419, 8.895, 9.698], [6.535, 5.811, 2.239], [9.825, 1.422, 9.373], [2.587, 1.714, 3.058], [4.282, 7.59, 0.839], [7.438, 0.707, 2.549], [7.337, 1.961, 5.762], [5.082, 7.746, 3.339], [3.43, 9.584, 2.571], [2.037, 0.643, 8.247], [0.532, 6.481, 8.94], [6.591, 3.29, 2.657], [5.31, 5.44, 9.172], [3.825, 4.948, 6.955], [4.056, 5.557, 4.468], [2.577, 7.055, 2.758], [3.331, 0.431, 5.941], [4.983, 1.394, 1.66], [4.482, 7.524, 6.508], [9.175, 9.06, 1.73], [0.203, 0.729, 3.264], [4.983, 2.536, 6.547], [8.095, 0.621, 7.721], [0.724, 0.696, 5.846]], "Sc": [[10.044, 7.577, 2.537], [7.688, 5.209, 3.983]], "Si": [[8.805, 0.18, 9.083], [7.698, 7.739, 8.367], [6.85, 4.911, 9.049], [6.176, 4.381, 1.493], [7.768, 9.803, 1.427], [3.676, 6.22, 5.954], [0.472, 8.085, 8.671], [5.726, 8.469, 7.062], [6.512, 7.508, 2.603], [0.55, 2.355, 0.007], [2.029, 1.057, 6.712], [1.011, 5.377, 10.042], [6.172, 1.676, 2.76], [0.341, 4.457, 2.366], [4.834, 0.908, 5.673], [2.443, 10.231, 9.721], [4.046, 4.65, 9.859], [1.2, 1.5, 2.22], [6.602, 3.242, 6.442], [8.298, 8.024, 5.288], [3.909, 0.845, 2.783], [0.775, 7.575, 5.682], [3.818, 8.02, 2.332], [3.652, 3.397, 7.31], [10.276, 10.122, 4.619], [7.567, 0.381, 6.238], [5.167, 8.735, 10.221], [2.549, 5.851, 3.873]]}}, "run_times": ["a learned potential's quench at 7 K/ps in LAMMPS, 4 melts to a run, 4 runs (400 to 402 atoms): 4,833 to 4,953 s each on 4 vCPUs (AMD EPYC).", "a learned potential's quench of 6 small cells in LAMMPS (82 atoms): 233 s on 4 vCPUs (AMD EPYC).", "r²SCAN relaxation, 6 runs (77 to 82 atoms): 14 to 27 s each on 16 vCPUs (AMD EPYC).", "r²SCAN single point, 6 runs (77 to 82 atoms): 8 to 36 s each on 16 vCPUs (AMD EPYC, Intel Xeon).", "HSE06 single point, 6 runs (77 to 82 atoms): 22 to 97 s each on 16 vCPUs (AMD EPYC, Intel Xeon)."]}